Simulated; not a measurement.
{"material": "P4/mbm Nb₃Si₂(110) on P2₁/m V₂O₅(001)", "family": "metals on semiconductors and insulators", "design": {"substrate": "V2O5", "film": "Nb3Si2", "fit": 1}, "method": "One abrupt interface between two stoichiometric slabs in vacuum, at 0 K, with the film strained to the substrate. Each crystal was relaxed beforehand in r²SCAN+rVV10 in VASP. The learned potential PET-MAD ranked its faces and endings, and with D3 chose the arrangement, and but for a ferromagnet set the film's thinning and inner displacements and each slab's far face, which DFT holds as they are. r²SCAN+rVV10 in our DFT code (PAW, 480 eV, dipole correction) relaxed up to 6 Å on each side of the interface, and the same atoms of each slab alone, for up to three pairs of endings. The values are those of the pair with the highest work of separation less what its two cuts cost in the potential. Band edges are those of the unstrained bulk crystals in HSE06, plus any spin–orbit shift from r²SCAN in VASP, lined up by the atoms' potentials in each slab's middle, and followed to the interface along any field there.", "check_against_measurements": {"summary": "The barriers were compared with published measurements on 249 pairs, whatever face was measured and with a pair's two barriers related by its measured gap, and were 0.45 eV off for electrons and 0.53 for holes (root mean square), with the largest misses on wide gaps. Their differences between two substrates under one metal beat predicting none, though for electrons only narrowly without the gaps of over 5 eV, but those between two metals on one substrate didn't: they were 0.44 eV off against 0.38, though 70% of those measured at 0.2 eV or more had the right sign. The works were compared with those of 62 pairs, mostly from liquid drops on ceramics or glass and then raised by 28% (the median by which the solid metals' calculated surface energies exceed their liquids' measured surface tensions), and were 0.76 J/m² too high on average, most of all on nitrides, SiC and diamond, and their differences were worse than predicting none (1.04 against 0.54 J/m²). The dipole is unchecked. Where two metals' barriers were calculated to differ by 0.65 eV or more, the measured difference was typically a third of that, so a ranking of metals is the calculation's, and may not hold in real contacts. The 25 electron barriers that were calculated at 0.6 eV or less, with 1.5 eV or more for holes, were 0.5 eV too low on average. About a fifth of the library was added after this comparison: most of its magnets, ordered alloys and semimetals, every crystal of over 24 atoms, and those with Pr, Nd or a noble gas. Eleven electron barriers with those metals, seven of them Cr's, were then 0.77 eV off, or 0.43 without Cr on BN, which was 2.2 eV too low. Three more were stopped unfinished.", "properties": {"electron barrier": {"bar": "missed, with an error in a change of substrate of 0.63 eV, against a bar of 0.40 and 1.31 for predicting no change", "least_change_taken_as_resolved": "0.65 eV"}, "hole barrier": {"bar": "missed, with an error in a change of substrate of 0.80 eV, against a bar of 0.40 and 1.71 for predicting no change", "least_change_taken_as_resolved": "0.8 eV"}}, "failed": {"a barrier's change between two metals on one substrate": "an error of 0.44 eV, against a bar of 0.40 and 0.38 for predicting no change", "work of separation": "an error in a change of 1.04 J/m², against a bar of 0.45 and 0.54 for predicting no change"}}, "warnings": ["Nothing tests whether the two crystals would react, or whether this interface could be grown. Other faces, endings or oxygen contents can give very different values."], "caution": "Some of these results are doubtful; see the notes after them.", "substrate": {"formula": "V2O5", "space_group": "P2_1/m", "lattice_lengths_A": [6.248, 3.549, 6.996], "face": "(001)", "cells_in_the_ending": 1, "outer_planes_before_relaxing": "O, VO at 1.5 Å, O₂ at 2.2 Å, V at 2.8 Å", "hse06_gap_eV": 2.83, "spin_orbit_coupling_included": false, "bare_ionisation_energy_eV": 9.77, "bare_electron_affinity_eV": 6.94}, "film": {"formula": "Nb3Si2", "space_group": "P4/mbm", "lattice_lengths_A": [6.72, 6.72, 3.497], "face": "(110)", "cells_in_the_ending": 1, "outer_planes_before_relaxing": "Si, Nb at 0.4 Å, Nb₂ at 1.2 Å, Nb at 1.9 Å", "bare_work_function_eV": 4.63}, "fit": "2 cells of Nb₃Si₂(110) on 3 of V₂O₅(001), with [001] along [010], in 66.5 Å² and 186 atoms; the film is strained by +1.5% and −1.4% in the plane and +0.2% along its normal", "values": {"electron_barrier_eV": 0.26, "hole_barrier_eV": 2.57, "work_of_separation_J_per_m2": 3.12, "shortest_distance_across_A": 1.65, "interface_dipole_eV": -2.57}, "standard_errors": {"electron_barrier_eV": 0.2, "hole_barrier_eV": 0.2}, "definitions": {"electron_barrier_eV": "The substrate's conduction edge less the Fermi level.", "hole_barrier_eV": "The Fermi level less the substrate's valence edge.", "work_of_separation_J_per_m2": "The energy to part the interface into two relaxed slabs, with the film still strained.", "shortest_distance_across_A": "The shortest distance between an atom of the substrate and one of the film.", "interface_dipole_eV": "How far joining raises the film's levels against the substrate's, from where a common vacuum level puts them.", "standard_errors": "Rough allowances for tied endings, a field in a slab or charge in r²SCAN's bands. They aren't statistical, and leave out the method's own error."}, "search": ["the learned potential PET-MAD, with D3's dispersion, relaxed 32 placings of 3 pairs of endings, and has a work of separation of 3.31 J/m² for this one", "V₂O₅ ends, before relaxing and in one cell of its face, in O, VO at 1.5 Å, O₂ at 2.2 Å, V at 2.8 Å", "Nb₃Si₂ ends, before relaxing and in one cell of its face, in Si, Nb at 0.4 Å, Nb₂ at 1.2 Å, Nb at 1.9 Å"], "other_endings": ["in the same DFT with Nb₃Si₂ ending in NbSi, Si at 1.2 Å, Nb at 1.6 Å, Nb₂ at 2.4 Å, which ranks 1.43 J/m² behind: electron barrier 0.29 eV, hole barrier 2.54 eV, dipole −2.71 eV and work of separation 1.77 J/m²", "in the same DFT with Nb₃Si₂ ending in Nb₂Si₂, Si at 1.2 Å, Nb at 1.6 Å, Nb₂ at 2.4 Å, which ranks 1.64 J/m² behind: electron barrier 0.32 eV, hole barrier 2.52 eV, dipole −2.76 eV and work of separation 1.49 J/m²"], "bonding": "shortest distance across 1.65 Å (Si–O, the film's atom first); contacts within 1.17 times their covalent radii and 0.7 Å of both atoms' shortest: Si–O 4.5 per nm² at 1.65–1.82 Å, Nb–O 18.0 per nm² at 1.88–2.27 Å", "structure": {"cell_A": [[3.549, 0.0, 0.0], [0.0, 18.745, 0.0], [0.0, 0.0, 48.0]], "symbols": "O O V O O V O O V O O V O O O O V O O V O O V O O V O O O O V O O V O O V O O V O O O O V O O V O O V O O V O O O O V O O V O O V O O V O O O O V O O V O O V O O V O O O O V O O V O O V O O V O O O O V O O V O O V O O V O O O O V O O V O O V O O V O O Nb Nb Si Si Si Nb Nb Nb Nb Si Nb Nb Si Si Si Nb Nb Nb Nb Si Nb Nb Si Si Si Nb Nb Nb Nb Si Nb Nb Si Si Si Nb Nb Nb Nb Si Nb Nb Si Si Si Nb Nb Nb Nb Si Nb Nb Si Si Si Nb Nb Nb Nb Si", "substrate_atoms": 126, "positions_from_the_learned_potential_A": [[2.66, 1.88, 6.92], [2.66, 5.88, 8.3], [2.66, 1.48, 8.43], [0.89, 1.51, 9.04], [2.66, 3.38, 9.17], [2.66, 4.91, 9.72], [0.88, 5.21, 10.19], [2.66, 0.82, 10.67], [0.88, 1.13, 11.11], [0.89, 2.66, 11.64], [2.66, 4.53, 11.81], [0.88, 4.57, 12.42], [0.89, 0.15, 12.54], [2.66, 1.95, 13.91], [0.89, 4.15, 13.92], [2.66, 5.95, 15.3], [2.66, 1.55, 15.44], [0.89, 1.56, 16.04], [2.66, 3.43, 16.19], [2.66, 4.97, 16.72], [0.89, 5.29, 17.2], [2.66, 0.85, 17.64], [0.89, 1.16, 18.11], [0.89, 2.71, 18.64], [2.66, 4.58, 18.8], [0.89, 4.58, 19.4], [0.89, 0.19, 19.54], [2.66, 1.99, 20.91], [0.89, 4.18, 20.92], [2.61, 5.98, 22.26], [2.71, 1.69, 22.42], [0.95, 1.55, 23.0], [2.66, 3.45, 23.17], [2.61, 5.04, 23.62], [0.83, 5.2, 24.21], [2.75, 0.77, 24.65], [0.95, 1.13, 24.89], [0.88, 2.67, 25.48], [2.59, 4.5, 25.9], [0.83, 4.44, 26.07], [1.21, 0.29, 26.62], [0.55, 3.71, 27.91], [2.66, 8.13, 6.92], [2.66, 12.13, 8.3], [2.66, 7.73, 8.43], [0.89, 7.76, 9.04], [2.66, 9.63, 9.17], [2.66, 11.16, 9.72], [0.88, 11.46, 10.19], [2.66, 7.07, 10.67], [0.88, 7.38, 11.11], [0.89, 8.91, 11.64], [2.66, 10.78, 11.81], [0.88, 10.82, 12.42], [0.89, 6.4, 12.54], [2.66, 8.2, 13.91], [0.89, 10.4, 13.92], [2.66, 12.2, 15.3], [2.66, 7.8, 15.44], [0.89, 7.81, 16.04], [2.66, 9.67, 16.19], [2.66, 11.22, 16.72], [0.89, 11.54, 17.2], [2.66, 7.1, 17.64], [0.89, 7.41, 18.11], [0.89, 8.96, 18.64], [2.66, 10.83, 18.8], [0.89, 10.83, 19.4], [0.89, 6.44, 19.54], [2.66, 8.24, 20.91], [0.89, 10.43, 20.92], [2.63, 12.27, 22.59], [2.62, 7.94, 22.44], [0.83, 7.81, 23.04], [2.6, 9.73, 23.31], [2.6, 11.25, 23.91], [0.83, 11.67, 24.57], [2.59, 6.97, 24.7], [0.81, 7.4, 25.07], [0.79, 8.92, 25.49], [2.56, 10.9, 26.09], [0.78, 11.43, 26.66], [0.78, 6.38, 26.68], [2.5, 8.52, 27.36], [2.66, 14.38, 6.92], [2.66, 18.38, 8.3], [2.66, 13.98, 8.43], [0.89, 14.01, 9.04], [2.66, 15.88, 9.17], [2.66, 17.4, 9.72], [0.88, 17.71, 10.19], [2.66, 13.32, 10.67], [0.88, 13.63, 11.11], [0.89, 15.16, 11.64], [2.66, 17.03, 11.81], [0.88, 17.06, 12.42], [0.89, 12.65, 12.54], [2.66, 14.45, 13.91], [0.89, 16.64, 13.92], [2.66, 18.44, 15.3], [2.66, 14.05, 15.44], [0.89, 14.06, 16.04], [2.66, 15.92, 16.19], [2.66, 17.47, 16.72], [0.89, 17.78, 17.2], [2.66, 13.35, 17.64], [0.89, 13.66, 18.11], [0.89, 15.21, 18.64], [2.66, 17.07, 18.8], [0.89, 17.08, 19.4], [0.89, 12.69, 19.54], [2.66, 14.49, 20.91], [0.89, 16.68, 20.92], [2.72, 18.46, 22.28], [2.66, 14.19, 22.44], [0.88, 14.09, 23.18], [2.69, 15.94, 23.18], [2.73, 17.53, 23.64], [0.97, 17.73, 24.24], [2.64, 13.49, 25.08], [0.86, 13.77, 25.07], [0.9, 15.13, 26.28], [2.76, 17.06, 25.77], [1.03, 17.09, 26.16], [0.66, 12.94, 27.71], [0.59, 16.9, 28.02], [0.56, 3.83, 40.68], [0.56, 7.18, 40.69], [2.34, 2.0, 41.08], [2.34, 18.38, 41.08], [2.34, 5.5, 39.87], [0.56, 0.82, 39.37], [2.33, 7.85, 38.6], [2.34, 3.16, 38.6], [0.56, 5.51, 37.83], [2.34, 0.82, 37.44], [0.56, 17.96, 36.23], [0.56, 2.43, 36.24], [2.34, 6.68, 36.23], [2.34, 4.33, 36.23], [2.34, 0.82, 35.03], [0.56, 5.51, 34.59], [2.34, 3.16, 33.86], [2.34, 7.85, 33.85], [0.54, 0.83, 33.14], [2.33, 5.51, 32.72], [0.54, 3.92, 31.55], [0.57, 7.12, 31.58], [2.29, 2.05, 31.46], [2.29, 18.38, 31.49], [2.35, 5.51, 30.35], [0.47, 0.86, 30.01], [2.39, 7.88, 29.12], [2.32, 3.23, 28.99], [0.61, 5.71, 28.54], [2.08, 0.83, 28.0], [0.56, 13.2, 40.68], [0.56, 16.55, 40.69], [2.34, 11.37, 41.08], [2.34, 9.01, 41.08], [2.34, 14.88, 39.87], [0.56, 10.19, 39.37], [2.33, 17.22, 38.6], [2.34, 12.54, 38.6], [0.56, 14.88, 37.83], [2.34, 10.19, 37.44], [0.56, 8.59, 36.23], [0.56, 11.8, 36.24], [2.34, 16.06, 36.23], [2.34, 13.7, 36.23], [2.34, 10.19, 35.03], [0.56, 14.88, 34.59], [2.34, 12.53, 33.86], [2.34, 17.22, 33.85], [0.58, 10.21, 33.12], [2.34, 14.87, 32.68], [0.59, 13.28, 31.51], [0.56, 16.46, 31.54], [2.37, 11.39, 31.43], [2.36, 9.02, 31.5], [2.38, 14.86, 30.24], [0.62, 10.18, 29.9], [2.38, 17.24, 29.12], [2.42, 12.5, 29.01], [0.64, 14.87, 28.4], [2.5, 10.13, 27.72]], "relaxed_positions_A": [[2.66, 1.88, 6.92], [2.66, 5.88, 8.3], [2.66, 1.48, 8.43], [0.89, 1.51, 9.04], [2.66, 3.38, 9.17], [2.66, 4.91, 9.72], [0.88, 5.21, 10.19], [2.66, 0.82, 10.67], [0.88, 1.13, 11.11], [0.89, 2.66, 11.64], [2.66, 4.53, 11.81], [0.88, 4.57, 12.42], [0.89, 0.15, 12.54], [2.66, 1.95, 13.91], [0.89, 4.15, 13.92], [2.66, 5.95, 15.3], [2.66, 1.55, 15.44], [0.89, 1.56, 16.04], [2.66, 3.43, 16.19], [2.66, 4.97, 16.72], [0.89, 5.29, 17.2], [2.66, 0.85, 17.64], [0.89, 1.16, 18.11], [0.89, 2.71, 18.64], [2.66, 4.58, 18.8], [0.89, 4.58, 19.4], [0.89, 0.19, 19.54], [2.66, 1.99, 20.91], [0.89, 4.18, 20.92], [2.62, 5.98, 22.26], [2.71, 1.7, 22.42], [0.94, 1.5, 22.97], [2.66, 3.44, 23.14], [2.61, 5.04, 23.62], [0.84, 5.18, 24.21], [2.74, 0.69, 24.58], [0.96, 1.07, 24.88], [0.87, 2.64, 25.4], [2.59, 4.48, 25.93], [0.82, 4.36, 26.03], [1.25, 0.3, 26.64], [0.66, 3.64, 27.84], [2.66, 8.13, 6.92], [2.66, 12.13, 8.3], [2.66, 7.73, 8.43], [0.89, 7.76, 9.04], [2.66, 9.63, 9.17], [2.66, 11.16, 9.72], [0.88, 11.46, 10.19], [2.66, 7.07, 10.67], [0.88, 7.38, 11.11], [0.89, 8.91, 11.64], [2.66, 10.78, 11.81], [0.88, 10.82, 12.42], [0.89, 6.4, 12.54], [2.66, 8.2, 13.91], [0.89, 10.4, 13.92], [2.66, 12.2, 15.3], [2.66, 7.8, 15.44], [0.89, 7.81, 16.04], [2.66, 9.67, 16.19], [2.66, 11.22, 16.72], [0.89, 11.54, 17.2], [2.66, 7.1, 17.64], [0.89, 7.41, 18.11], [0.89, 8.96, 18.64], [2.66, 10.83, 18.8], [0.89, 10.83, 19.4], [0.89, 6.44, 19.54], [2.66, 8.24, 20.91], [0.89, 10.43, 20.92], [2.63, 12.27, 22.58], [2.63, 7.92, 22.43], [0.84, 7.8, 23.05], [2.61, 9.72, 23.28], [2.62, 11.24, 23.9], [0.84, 11.57, 24.55], [2.61, 6.96, 24.7], [0.84, 7.39, 25.09], [0.82, 8.91, 25.55], [2.59, 10.83, 26.12], [0.81, 11.34, 26.59], [0.8, 6.31, 26.64], [2.53, 8.48, 27.35], [2.66, 14.38, 6.92], [2.66, 18.38, 8.3], [2.66, 13.98, 8.43], [0.89, 14.01, 9.04], [2.66, 15.88, 9.17], [2.66, 17.4, 9.72], [0.88, 17.71, 10.19], [2.66, 13.32, 10.67], [0.88, 13.63, 11.11], [0.89, 15.16, 11.64], [2.66, 17.03, 11.81], [0.88, 17.06, 12.42], [0.89, 12.65, 12.54], [2.66, 14.45, 13.91], [0.89, 16.64, 13.92], [2.66, 18.44, 15.3], [2.66, 14.05, 15.44], [0.89, 14.06, 16.04], [2.66, 15.92, 16.19], [2.66, 17.47, 16.72], [0.89, 17.78, 17.2], [2.66, 13.35, 17.64], [0.89, 13.66, 18.11], [0.89, 15.21, 18.64], [2.66, 17.07, 18.8], [0.89, 17.08, 19.4], [0.89, 12.69, 19.54], [2.66, 14.49, 20.91], [0.89, 16.68, 20.92], [2.71, 18.42, 22.21], [2.66, 14.19, 22.45], [0.88, 14.06, 23.26], [2.68, 15.91, 23.16], [2.72, 17.53, 23.58], [0.95, 17.67, 24.22], [2.64, 13.33, 25.14], [0.86, 13.69, 25.12], [0.9, 15.13, 26.22], [2.73, 17.03, 25.85], [0.97, 17.16, 26.14], [0.74, 12.9, 27.63], [0.73, 16.86, 28.02], [0.65, 3.78, 40.7], [0.65, 7.13, 40.7], [2.43, 1.95, 41.09], [2.42, 18.34, 41.09], [2.42, 5.46, 39.88], [0.65, 0.77, 39.39], [2.42, 7.8, 38.61], [2.42, 3.12, 38.61], [0.65, 5.46, 37.84], [2.42, 0.77, 37.45], [0.65, 17.91, 36.25], [0.65, 2.38, 36.25], [2.42, 6.64, 36.25], [2.43, 4.28, 36.25], [2.43, 0.77, 35.04], [0.65, 5.46, 34.61], [2.42, 3.11, 33.87], [2.43, 7.8, 33.87], [0.63, 0.78, 33.14], [2.42, 5.46, 32.71], [0.63, 3.86, 31.58], [0.66, 7.09, 31.58], [2.38, 2.01, 31.47], [2.38, 18.32, 31.5], [2.44, 5.43, 30.33], [0.56, 0.8, 30.02], [2.46, 7.78, 29.09], [2.45, 3.16, 28.97], [0.69, 5.61, 28.55], [2.14, 0.83, 28.01], [0.65, 13.16, 40.7], [0.65, 16.5, 40.7], [2.43, 11.33, 41.09], [2.42, 8.96, 41.09], [2.42, 14.83, 39.88], [0.65, 10.14, 39.39], [2.42, 17.17, 38.61], [2.42, 12.49, 38.61], [0.65, 14.83, 37.84], [2.42, 10.14, 37.45], [0.65, 8.54, 36.25], [0.65, 11.75, 36.25], [2.42, 16.01, 36.25], [2.43, 13.65, 36.25], [2.43, 10.14, 35.04], [0.65, 14.83, 34.61], [2.42, 12.49, 33.87], [2.43, 17.17, 33.87], [0.66, 10.16, 33.13], [2.43, 14.81, 32.67], [0.68, 13.22, 31.51], [0.65, 16.42, 31.55], [2.45, 11.36, 31.44], [2.45, 8.97, 31.48], [2.48, 14.81, 30.19], [0.69, 10.16, 29.9], [2.51, 17.2, 29.12], [2.5, 12.48, 28.96], [0.74, 14.83, 28.33], [2.55, 10.08, 27.78]], "largest_force_eV_per_A": 0.107}, "notes_on_the_results": {"known_limit": "The crystals have begun to react or mix, which the values include, where atoms have lost at least half of their shortest bonds to their own crystal and are bonded to the other: 1 O of V₂O₅ (from V to Si) and 1 O of V₂O₅ (from V to Nb). Against measurements of liquid metals on crystals with a gap, this method's works of separation did worse than predicting no change. They are those of ideal, clean faces, and can be many times the measured ones, above all on diamond, SiC and nitrides. Where a line on other endings gives only their values, their warnings weren't printed. Such an ending may have a field, charge in its bands, next to no gap or rearranged atoms, as about half of those in a test of junctions did.", "warnings": ["The Fermi level has reached r²SCAN's own conduction band, whose carriers hold it back, so the barriers are less sure. The edges are read just behind the relaxed atoms.", "The interface has rearranged, moving an atom of O in V₂O₅ by 2.6 Å. The work includes that, and another search could end elsewhere."]}, "run_times": ["structure search with the learned potential PET-MAD and D3 (186 atoms): 429 s on 16 vCPUs (Intel Xeon).", "r²SCAN+rVV10 potentials and edges of a bulk crystal in our DFT code (14 atoms): 6 s on 16 vCPUs (AMD EPYC).", "HSE06 band edges of a bulk crystal in our DFT code (14 atoms): 11 s on 16 vCPUs (AMD EPYC).", "r²SCAN+rVV10 relaxation of a slab in our DFT code, 7 runs (60 to 186 atoms): 71 to 1,746 s each on 16 vCPUs (AMD EPYC, Intel Xeon).", "r²SCAN+rVV10 single point of a slab in our DFT code, 3 runs (186 atoms): 254 to 271 s each on 60 vCPUs (AMD EPYC).", "r²SCAN+rVV10 single point of a slab in our DFT code, 4 runs (60 to 126 atoms): 40 to 109 s each on 16 vCPUs (AMD EPYC)."]}